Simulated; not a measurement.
{"subject": "Segregation of W to the Σ19 (331)[1-10] symmetric tilt boundary of Cu (fcc)", "series": ["Guests at the Σ19 (331)[1-10] symmetric tilt boundary of Cu (fcc), in which the guest changes", "W at the grain boundaries of Cu (fcc), in which the boundary changes", "W at the Σ19 (331)[1-10] symmetric tilt boundary of fcc metals, in which the host changes"], "method": "Plane-wave PAW r²SCAN, at a cutoff of 450 eV, with no spin–orbit coupling, zero-point energy or entropy. The periodic cell has 224 sites and one guest for every 1.11 nm² of the boundary, 10.1 Å from its images. Its size is fixed, and its second boundary, whose atoms are held, is 11.7 Å away. The learned potential PET-MAD proposed forms at the boundary from 24 starts. r²SCAN relaxed 7 of those forms, mostly the likeliest to be lowest. The perfect crystal, in a cell of 108 sites, was searched likewise. The starts had the guest both on sites and in holes, and an atom that it replaces goes to the perfect crystal. A guest beside a vacancy wasn't tried, and a large one may lie lower there. Relaxations ran to 0.015 eV/Å, looser than the program's default, on 4 k-points with a Gaussian smearing of 0.25 eV. Each energy is a single point on 24 k-points, at a smearing of 0.15 eV, with a search for lower electronic states, extrapolated to no smearing. In those the program solves a few k-points and interpolates to the rest, which isn't its default, and the search's trials take a coarser mesh. The other cells' meshes are about as dense. The other methods are such single points on r²SCAN's lowest structures, scaled to their own volume of Cu: PBEsol (360 eV, lengths × 0.9964) and RPBE (360 eV, lengths × 1.0269). Neighbours are an element's atoms up to 1.25 times as far as its nearest. A segregation energy is a form's energy less that of the guest's lowest form in the perfect crystal, so a negative one means that the boundary binds it. Whether the guest would dissolve or precipitate isn't tested.", "known_errors": "In our tests on 14 cases in metals, twice the area moved the lowest segregation energy by 0.04 eV on average (6% of the mean size, and at most 0.20 eV), and the change in the work of separation by 0.05 eV on average (5% of the mean size, and at most 0.39 eV). Harder searches on other potentials found a form over 0.05 eV lower, in the bulk or at the boundary, in none of 40 random cases, and on the faces in 1 of 40.", "lab_check": "This sort missed its lab check, of segregation energies in metals. Differences between guests' enthalpies in one metal were off by 0.43 eV, or 139% of their measured size. The median of three of our higher-energy boundaries stood for a polycrystal. Ours is the lowest site's energy at 0 K, while a measurement is made hot, and averages over many sites.", "clean_boundary": {"method": "r²SCAN", "crystal": "fcc", "sigma": 19, "disorientation_deg": 26.53, "energy_J_m2": 0.893, "excess_volume_A": 0.22, "work_of_separation_J_m2": 2.73, "roomiest_hole_radius_A": 2.01, "roomiest_hole_radius_in_the_bulk_A": 1.79, "repeat_in_coincidence_cells": 2, "found_by": "A search of 4,883 trials on interatomic potentials, ranked by the learned PET-MAD, varied the grains' slide, the boundary's number of atoms and its repeat, at the crystal's composition. r²SCAN relaxed the lowest candidates, and this is the lowest of those that ended soundly, or the simplest that ties with it. Another form lies within 3% of its energy."}, "in_the_perfect_crystal": [{"form": "in place of Cu", "r²SCAN": {"site_without_the_guest": {"neighbours": "12 Cu at a mean 2.53 Å", "Voronoi_volume_A3": 11.4}, "guest_to_neighbours_A": {"Cu": [2.57, 2.57, 2.57, 2.57, 2.57, 2.57, 2.57, 2.57, 2.57, 2.57, 2.57, 2.57]}, "guest_Voronoi_volume_A3": 12.0, "largest_move_of_the_host_A": 0.04, "guest_Bader_charge_e": 0.57}}], "at_the_boundary": [{"form": "in place of Cu, 2.3 Å from the plane", "such_places_per_nm2": 7.18, "r²SCAN": {"site_without_the_guest": {"neighbours": "13 Cu at a mean 2.61 Å", "Voronoi_volume_A3": 12.1}, "guest_to_neighbours_A": {"Cu": [2.56, 2.56, 2.61, 2.61, 2.62, 2.62, 2.63, 2.63, 2.64, 2.64, 2.69, 2.73, 2.73]}, "guest_Voronoi_volume_A3": 12.6, "largest_move_of_the_host_A": 0.11, "guest_Bader_charge_e": 0.58, "segregation_energy_eV": -0.38}}, {"form": "in place of Cu, on the plane", "such_places_per_nm2": 7.18, "r²SCAN": {"site_without_the_guest": {"neighbours": "11 Cu at a mean 2.56 Å", "Voronoi_volume_A3": 12.4}, "guest_to_neighbours_A": {"Cu": [2.44, 2.55, 2.55, 2.56, 2.57, 2.57, 2.63, 2.63, 2.74, 2.75, 2.83]}, "guest_Voronoi_volume_A3": 13.3, "largest_move_of_the_host_A": 0.17, "guest_Bader_charge_e": 0.63, "segregation_energy_eV": -0.13}}, {"form": "in place of Cu, 1.7 Å from the plane (the roomiest site)", "such_places_per_nm2": 7.18, "r²SCAN": {"site_without_the_guest": {"neighbours": "10 Cu at a mean 2.51 Å", "Voronoi_volume_A3": 12.4}, "guest_to_neighbours_A": {"Cu": [2.43, 2.53, 2.53, 2.57, 2.57, 2.63, 2.64, 2.65, 2.66, 2.67, 2.89]}, "guest_Voronoi_volume_A3": 13.4, "largest_move_of_the_host_A": 0.21, "guest_Bader_charge_e": 0.61, "segregation_energy_eV": -0.12}}, {"form": "in place of Cu, 3.3 Å from the plane", "such_places_per_nm2": 7.18, "r²SCAN": {"site_without_the_guest": {"neighbours": "12 Cu at a mean 2.54 Å", "Voronoi_volume_A3": 11.6}, "guest_to_neighbours_A": {"Cu": [2.51, 2.55, 2.55, 2.56, 2.56, 2.59, 2.59, 2.59, 2.59, 2.63, 2.64, 2.64]}, "guest_Voronoi_volume_A3": 12.2, "largest_move_of_the_host_A": 0.14, "guest_Bader_charge_e": 0.58, "segregation_energy_eV": -0.07}}, {"form": "in place of Cu, 1.8 Å from the plane", "such_places_per_nm2": 7.18, "r²SCAN": {"site_without_the_guest": {"neighbours": "11 Cu at a mean 2.51 Å", "Voronoi_volume_A3": 11.7}, "guest_to_neighbours_A": {"Cu": [2.5, 2.5, 2.54, 2.55, 2.55, 2.55, 2.55, 2.55, 2.64, 2.65, 2.66]}, "guest_Voronoi_volume_A3": 12.7, "largest_move_of_the_host_A": 0.15, "guest_Bader_charge_e": 0.58, "segregation_energy_eV": 0.02}}, {"form": "in place of Cu, 3.5 Å from the plane", "such_places_per_nm2": 7.18, "r²SCAN": {"site_without_the_guest": {"neighbours": "12 Cu at a mean 2.52 Å", "Voronoi_volume_A3": 11.3}, "guest_to_neighbours_A": {"Cu": [2.52, 2.52, 2.56, 2.56, 2.56, 2.56, 2.56, 2.56, 2.57, 2.57, 2.6, 2.6]}, "guest_Voronoi_volume_A3": 11.9, "largest_move_of_the_host_A": 0.08, "guest_Bader_charge_e": 0.59, "segregation_energy_eV": 0.05}}, {"form": "in place of Cu, 2.7 Å from the plane (the tightest site)", "such_places_per_nm2": 7.18, "r²SCAN": {"site_without_the_guest": {"neighbours": "12 Cu at a mean 2.51 Å", "Voronoi_volume_A3": 11.1}, "guest_to_neighbours_A": {"Cu": [2.51, 2.51, 2.52, 2.52, 2.55, 2.55, 2.55, 2.55, 2.56, 2.56, 2.57, 2.67]}, "guest_Voronoi_volume_A3": 11.8, "largest_move_of_the_host_A": 0.14, "guest_Bader_charge_e": 0.59, "segregation_energy_eV": 0.07}}], "lowest_form": {"segregation_energy_eV": {"r²SCAN": -0.38, "PBEsol": -0.39, "RPBE": -0.27}, "agreement": "The methods agree on the sign. In r²SCAN, PBEsol and RPBE the boundary binds the guest. They span 0.12 eV, or 31% of the largest."}, "cohesion": {"method": "The cell is parted at the weakest cut that was found for the clean boundary (others may be as weak) by 13 Å of vacuum, with a dipole correction, and relaxed. The change in the work of separation is the guest's energy on the faces less that in its lowest form at the boundary (Rice and Wang's measure), so a positive one strengthens it and a negative one embrittles it. This is ideal brittle parting, with no plasticity, and it matters only as far as the guest gathers there. r²SCAN relaxed 3 of the potential's forms on the faces.", "lab_check": "This sort passed its lab check, of the sign of a guest's effect on cohesion in metals. Most of those measurements are loose, and the size of the change is unchecked.", "with_the_guest_in_its_lowest_form_on_or_just_under_either_face": {"form": "in place of Cu, 2.2 Å beneath the outermost plane of a face", "r²SCAN": {"site_without_the_guest": {"neighbours": "12 Cu at a mean 2.53 Å", "Voronoi_volume_A3": 11.4}, "guest_to_neighbours_A": {"Cu": [2.43, 2.55, 2.55, 2.57, 2.57, 2.59, 2.59, 2.6, 2.6, 2.63, 2.63, 2.64]}, "guest_Voronoi_volume_A3": 12.1, "largest_move_of_the_host_A": 0.2, "guest_Bader_charge_e": 0.62, "change_in_work_function_eV": -0.1, "segregation_energy_eV": -0.17}, "change_in_work_of_separation_eV_per_guest": {"r²SCAN": 0.2, "PBEsol": 0.23, "RPBE": 0.15}, "at_this_coverage": {"r²SCAN": {"J_m2": 0.03, "percent_of_the_clean_work": 1.1}}, "agreement": "The methods agree on the sign. In r²SCAN, PBEsol and RPBE it raises the work of separation of the boundary. They span 0.08 eV, or 35% of the largest."}, "with_the_guest_left_where_that_cut_finds_it": "the same form"}, "structure": {"about": "The lowest form at the boundary, relaxed in r²SCAN, in Å, from the guest outwards. The boundary is normal to z.", "cell": [[10.113, 0.0, 0.0], [5.057, 11.021, 0.0], [0.0, 0.0, 23.415]], "atoms": "W 0.00 0.00 0.00; Cu 2.56 0.04 0.03; Cu -2.56 0.04 0.03; Cu 1.28 -1.77 1.43; Cu -1.28 -1.77 1.43; Cu 1.28 2.21 0.59; Cu -1.28 2.21 0.59; Cu 1.28 -2.06 -1.03; Cu -1.28 -2.06 -1.03; Cu -1.27 1.43 -1.82; Cu 1.27 1.44 -1.82; Cu 0.00 -0.59 -2.62; Cu -1.26 0.59 2.35; Cu 1.27 0.59 2.35; Cu 0.00 -1.28 3.43; Cu 0.00 -3.63 0.52; Cu 2.53 -0.59 -2.60; Cu -2.53 -0.59 -2.60; Cu 0.00 3.51 -1.18; Cu 3.80 -1.73 1.41; Cu -3.80 -1.73 1.41; Cu 0.00 4.24 1.21; Cu -3.80 -2.03 -1.03; Cu 3.80 -2.03 -1.02; Cu -3.80 1.42 -1.80; Cu 3.80 2.21 0.59; Cu 3.80 1.43 -1.80; Cu -3.80 2.21 0.59; Cu -2.54 -1.27 3.43; Cu 2.54 -1.27 3.43; Cu 2.54 -3.63 0.52; Cu -2.54 -3.62 0.52; Cu -2.53 3.51 -1.18; Cu 2.53 3.51 -1.18; Cu 0.00 -4.03 -2.00; Cu 0.00 1.93 4.07; Cu -3.79 0.59 2.35; Cu 3.80 0.59 2.35; Cu -1.26 0.86 -4.26; Cu 1.27 0.86 -4.26; Cu -1.26 -2.59 -3.56; Cu 1.27 -2.59 -3.56; Cu 0.00 2.92 -3.56; Cu 5.06 0.04 0.01; Cu 2.53 4.25 1.21; Cu -2.54 4.25 1.21; Cu -2.53 1.93 4.07; Cu -2.54 -4.03 -2.00; Cu 2.54 -4.03 -2.00; Cu 2.53 1.93 4.07; Cu -1.27 3.85 3.24; Cu 1.27 3.85 3.24; Cu -1.26 0.06 5.03; Cu 1.27 0.06 5.03; Cu -2.53 2.93 -3.55; Cu 0.00 -1.15 -5.13; Cu 2.53 2.93 -3.55; Cu -1.26 -3.30 4.06; Cu 1.27 -3.30 4.05; Cu 1.26 -4.88 2.28; Cu -1.27 -4.88 2.28; Cu -1.27 -5.48 -0.44; Cu 1.27 -5.48 -0.44; Cu -5.06 -0.58 -2.61; Cu -3.79 0.86 -4.25; Cu 3.79 0.86 -4.25; Cu 3.79 -2.58 -3.55; Cu -3.79 -2.58 -3.55; Cu -2.53 -1.15 -5.11; Cu 2.53 -1.15 -5.11; Cu -1.26 4.97 -2.85; Cu 1.26 4.97 -2.85; Cu 0.00 -1.97 5.80; Cu -5.05 -1.28 3.43; Cu -5.06 -3.62 0.53; Cu 5.06 3.52 -1.18; Cu 3.80 3.84 3.23; Cu -3.79 0.06 5.03; Cu 3.80 0.06 5.03; Cu 0.00 2.33 -5.92; Cu 0.00 -4.59 -4.50; Cu -3.79 -3.30 4.05; Cu -3.80 -4.89 2.27; Cu -2.52 -1.97 5.80; Cu 2.53 -1.97 5.80; Cu -3.80 -5.49 -0.43; Cu 5.06 4.25 1.20; Cu -5.06 -4.02 -1.99; Cu -1.26 3.50 5.65; Cu 1.27 3.50 5.65; Cu 0.00 1.51 6.60; Cu 5.06 1.93 4.07; Cu 1.27 0.31 -6.68; Cu -1.26 0.31 -6.68; Cu 5.06 2.92 -3.54; Cu -2.53 2.33 -5.92; Cu 2.53 2.33 -5.92; Cu 3.79 4.98 -2.86; Cu -2.53 -4.59 -4.49; Cu 2.53 -4.59 -4.49; Cu -1.27 -3.14 -6.06; Cu 1.27 -3.14 -6.06; Cu -1.26 4.42 -5.29; Cu 1.27 4.42 -5.29; Cu 0.00 -5.45 4.62; Cu -2.53 1.51 6.60; Cu 2.53 1.51 6.60; Cu -5.06 -1.15 -5.11; Cu -2.52 -5.45 4.64; Cu -1.26 -0.51 7.46; Cu 2.53 -5.45 4.64; Cu 1.27 -0.51 7.46; Cu 3.80 3.50 5.65; Cu -3.79 0.31 -6.68; Cu 3.80 0.31 -6.68; Cu -1.26 -4.06 6.43; Cu 1.27 -4.06 6.43; Cu 0.00 -1.57 -7.64; Cu -3.79 -3.14 -6.06; Cu 3.80 4.42 -5.29; Cu -5.05 -1.97 5.80; Cu 6.32 3.84 3.23; Cu 5.06 2.33 -5.91; Cu -5.05 -4.59 -4.48; Cu -2.52 -1.57 -7.64; Cu 2.53 -1.57 -7.64; Cu -6.32 -3.30 4.05; Cu -6.32 -4.89 2.27; Cu -6.32 -5.49 -0.43; Cu -3.79 -0.51 7.46; Cu 3.79 -0.51 7.46; Cu 5.06 1.51 6.60; Cu 0.00 1.64 -8.30; Cu -3.79 -4.06 6.43; Cu 6.32 4.98 -2.86; Cu 0.00 -2.57 8.17; Cu -1.26 3.66 -7.66; Cu 1.27 3.66 -7.66; Cu -5.05 -5.44 4.62; Cu 0.00 4.94 7.23; Cu -1.26 2.94 8.16; Cu 1.27 2.94 8.16; Cu 0.00 -5.21 -7.09; Cu -2.53 1.64 -8.30; Cu 2.53 1.64 -8.30; Cu -2.52 -2.57 8.16; Cu 2.53 -2.57 8.16; Cu -2.53 4.94 7.23; Cu 2.53 4.94 7.23; Cu 0.00 0.93 9.10; Cu -2.53 -5.21 -7.09; Cu 2.53 -5.21 -7.09; Cu 6.32 3.50 5.65; Cu -1.26 -3.47 -8.48; Cu 1.27 -3.47 -8.48; Cu -5.05 -1.57 -7.64; Cu -6.32 -3.14 -6.06; Cu 3.80 3.66 -7.66; Cu 6.32 4.42 -5.29; Cu -1.26 -0.25 -9.36; Cu 1.27 -0.25 -9.36; Cu 3.80 2.94 8.16; Cu -2.53 0.94 9.10; Cu 2.53 0.94 9.10; Cu 5.06 1.64 -8.30; Cu -6.32 -4.06 6.43; Cu -3.79 -3.47 -8.48; Cu -5.05 -2.57 8.17; Cu -1.26 -1.08 9.90; Cu 1.27 -1.08 9.90; Cu -1.26 -4.64 8.87; Cu 1.27 -4.64 8.87; Cu -3.79 -0.25 -9.36; Cu 3.80 -0.25 -9.36; Cu 5.06 4.94 7.23; Cu -5.05 -5.21 -7.09; Cu 5.06 0.93 9.10; Cu 6.32 3.66 -7.66; Cu -1.26 2.04 -10.32; Cu 1.27 2.04 -10.32; Cu -3.79 -1.08 9.90; Cu 3.80 -1.08 9.90; Cu 0.00 4.37 9.73; Cu -3.79 -4.64 8.87; Cu 6.32 2.94 8.16; Cu -1.26 5.26 -9.44; Cu 1.27 5.26 -9.44; Cu -2.53 4.37 9.73; Cu 2.53 4.37 9.73; Cu 0.00 -3.17 10.53; Cu -1.26 2.38 10.68; Cu 1.27 2.38 10.68; Cu -6.32 -3.47 -8.48; Cu -3.79 2.04 -10.32; Cu 3.80 2.04 -10.32; Cu 0.00 -3.87 -10.50; Cu -2.53 -3.17 10.53; Cu 2.53 -3.17 10.53; Cu -1.26 -1.85 -11.13; Cu 1.27 -1.85 -11.13; Cu 3.80 5.26 -9.44; Cu -2.52 -3.87 -10.50; Cu 2.53 -3.87 -10.50; Cu -3.79 2.38 10.68; Cu 3.80 2.38 10.68; Cu 0.00 0.30 11.71; Cu 5.06 4.37 9.73; Cu -6.32 -4.63 8.87; Cu 0.00 3.94 -11.16; Cu -3.79 -1.85 -11.13; Cu 3.80 -1.85 -11.13; Cu -2.53 0.30 11.70; Cu 2.53 0.30 11.70; Cu -2.53 3.94 -11.16; Cu -5.05 -3.17 10.53; Cu 2.53 3.94 -11.16; Cu -5.05 -3.87 -10.50; Cu 1.27 -5.20 11.30; Cu -1.26 -5.20 11.30; Cu 6.32 5.26 -9.44; Cu 5.06 0.30 11.71; Cu 5.06 3.94 -11.16; Cu -3.79 -5.20 11.30; Cu -6.32 -5.20 11.30"}, "run_times": ["relaxations with the learned potential PET-MAD, which propose the guest's sites, 3 runs (108 to 224 atoms): 102 to 426 s each on 16 vCPUs (AMD EPYC, Intel Xeon).", "r²SCAN relaxation, 4 runs (108 to 109 atoms): 95 to 440 s each on 8 vCPUs (AMD EPYC).", "r²SCAN single point, with a search for lower electronic states, in the DFT code (108 atoms): 354 s on 16 vCPUs (AMD EPYC).", "r²SCAN single point, with a search for lower electronic states, in the DFT code, 2 runs (108 to 224 atoms): 29 to 93 s each on one H200.", "PBEsol stresses of the perfect crystal, for its lattice, in the DFT code (1 atoms): 4 s on 16 vCPUs (AMD EPYC).", "PBEsol single point, with a search for lower electronic states, in the DFT code, 2 runs (108 atoms): 319 to 546 s each on 8 vCPUs (AMD EPYC, Intel Xeon).", "RPBE stresses of the perfect crystal, for its lattice, in the DFT code (1 atoms): 5 s on 16 vCPUs (AMD EPYC).", "RPBE single point, with a search for lower electronic states, in the DFT code, 2 runs (108 atoms): 466 to 915 s each on 8 vCPUs (AMD EPYC).", "r²SCAN relaxation, 2 runs (224 atoms): 172 to 305 s each on 16 vCPUs (AMD EPYC).", "r²SCAN relaxation, 8 runs (224 atoms): 12 to 28 s each on one H100.", "r²SCAN single point, with a search for lower electronic states, in the DFT code (224 atoms): 1,087 s on 32 vCPUs (AMD EPYC).", "r²SCAN single point, with a search for lower electronic states, in the DFT code, 9 runs (224 atoms): 55 to 88 s each on one H100.", "PBEsol single point, with a search for lower electronic states, in the DFT code, 2 runs (224 atoms): 41 to 50 s each on one H100.", "PBEsol single point, with a search for lower electronic states, in the DFT code, 2 runs (224 atoms): 33 to 48 s each on one H200.", "RPBE single point, with a search for lower electronic states, in the DFT code, 2 runs (224 atoms): 49 to 65 s each on one H100.", "RPBE single point, with a search for lower electronic states, in the DFT code, 2 runs (224 atoms): 34 to 49 s each on one H200.", "r²SCAN relaxation, 4 runs (224 atoms): 332 to 1,461 s each on 32 vCPUs (AMD EPYC, AMD EPYC 9755)."]}